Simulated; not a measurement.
{"formula": "ScUTe3", "space_group": "Cmcm", "property": "orbital make-up of the electronic states", "method": {"name": "r²SCAN+rVV10, with Löwdin's projections of the states", "program": "our DFT code", "known_error": "In our tests on 61 crystals, our DFT code and VASP agreed within 0.05 eV on a centre and 1 point on a share nine times in ten, but another choice of orbitals often changes a share by 10 to 60% of itself, and typically moves a centre by 0.1 eV, or by 0.3 for an early metal's d and 0.7 for a metal's p."}, "notes": ["Our DFT code projects the states on free atoms' orbitals, made orthogonal by Löwdin's method, and our own script averages over energy, so counts and shares are approximate.", "A shell's centre is the mean energy of the middle 80% of its filled states, over all its element's atoms, and its marks are the means around their 10% and 90% points. Its count includes its share of the bonds, so a formally empty shell has one too.", "Energies are from the Fermi level, and states are counted down to −12 eV, or −17 for Sc 3d, U 6d, Te 5s and Te 5p. A shell may have gaps between its marks, so its centre is a mean and needn't be a level. Weight in a distant band can pull a mark far out, and the centre too.", "In reality the 5f states of U are much changed by spin–orbit coupling and by correlation, which are left out, so their figures are only a rough guide.", "Densities of states are of both spins, and are converged to about 5%, except beside narrow peaks and in dips. Those at the Fermi level are averaged over about 0.1 eV, so beside a steep edge they take in its tail.", "The rest of the states lies in shells that aren't named, such as most elements' outer s, or in no orbital, as between the atoms. Most metals' empty p shells aren't projected on, so their neighbours' counts and shares take in part of that weight.", "The d shells of Sc and U are wide enough to take in part of the neighbours' states, so their weight in the filled states and at the Fermi level can be too high.", "These states are calculated without spin–orbit coupling, which would split Te 5p.", "The remaining notes are on the crystal's structure and ground state.", "A partly filled 5f shell has several states in r²SCAN, and a calculation can end in one that is up to 0.1 eV per atom above the lowest, with another gap and another ranking of the magnetic orders. In our tests, r²SCAN's volumes for metals with moments on uranium ran from 4% too small to 7% too large.", "DFT can miss strong correlation in the 5f bands of uranium, so the real states at the Fermi level may be quite different.", "r²SCAN+rVV10 can give a metal moments that are too large, or that the real one lacks, and can choose the wrong order."], "caution": "The crystal's structure or ground state is in some doubt; see the notes after the results.", "values": {"filled_shells": {"Sc 3d": {"electrons_per_atom": 1.7, "centre_eV": -2.98, "lower_mark_eV": null, "upper_mark_eV": -1.2}, "U 6d": {"electrons_per_atom": 2.2, "centre_eV": null, "lower_mark_eV": null, "upper_mark_eV": -1.5}, "U 5f": {"electrons_per_atom": 3.2, "centre_eV": -0.51, "lower_mark_eV": -1.9, "upper_mark_eV": -0.3}, "Te 5s": {"electrons_per_atom": 1.7, "centre_eV": -11.44, "lower_mark_eV": -12.0, "upper_mark_eV": -10.6}, "Te 5p": {"electrons_per_atom": 4.5, "centre_eV": -3.08, "lower_mark_eV": -4.7, "upper_mark_eV": -1.6}}, "states_at_the_fermi_level_per_eV_per_atom": 0.14, "mean_states_per_eV_per_atom_in_ranges_from_the_fermi_level": {"−1.5 to 0 eV": 0.56, "−0.3 to 0 eV": 0.37, "0 to 0.3 eV": 0.11, "0 to 1.5 eV": 0.98}, "shares_at_the_fermi_level_percent": {"U 5f": 59, "Sc 3d": 19, "U 6d": 11, "Te 5p": 9, "the rest": 2}, "states_at_the_fermi_level_per_eV_per_atom_of_its_element": {"Sc 3d": 0.14, "U 6d": 0.078, "U 5f": 0.42, "Te 5s": 0.0, "Te 5p": 0.022}}, "structure": {"cell": {"a": 4.185, "b": 13.699, "c": 10.438}, "sites": [["Sc", "4a", 0, 0, 0], ["U", "4c", 0, 0.2502, 0.25], ["Te", "4c", 0, 0.9209, 0.25], ["Te", "8f", 0, 0.3567, 0.5571]], "relaxed_in": "r²SCAN+rVV10", "starting_structure": "a guess, made by putting other elements into another crystal's structure, and relaxing or resizing it with learned potentials"}, "ground_state": {"method": "r²SCAN+rVV10", "program": "our DFT code", "energy_above_hull_meV_per_atom": 0, "magnetic_order": "ferromagnetic", "kind_of_order_is_decided_in_this_method": false}, "notes_on_the_results": {"notes": ["Part of U 6d lies far down, among the s bands, which pull its lower mark down to −11.1 eV, and can pull its centre too, which comes out at −3.96 eV, so neither is given as a value.", "Part of Sc 3d lies far down, among the s bands, which pull its lower mark down to −7.4 eV, so that isn't given as a value.", "Within 1.5 eV of the Fermi level the density of states, per eV and atom and averaged over about 0.1 eV, is highest (2.34) at +1.20 eV. Within 1.5 eV of the Fermi level it is lowest (0.10) at +0.10 eV.", "The remaining notes are on the crystal's structure and ground state.", "The ground state's moments on uranium are the spins alone, without the orbital moments that spin–orbit coupling brings. The real moments on uranium, and their order, may be quite different, and in many such metals they vanish.", "The magnetic order is undecided, since the lowest states are too close to rank with confidence."]}, "run_times": {"this_property": ["Our DFT code, r²SCAN+rVV10 single point with density of states (10 atoms, 324 k-points, 1,792-point k-mesh for the density of states, spin-polarised): 2.3 min on 16 vCPUs (Intel Xeon)."]}}